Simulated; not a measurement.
{"material": "Fm-3m Be₂C(111) on R-3m RbLaSe₂(0001)", "family": "junctions of semiconductors and insulators", "design": {"substrate": "RbLaSe2", "film": "Be2C", "fit": 1}, "method": "One abrupt interface between two stoichiometric slabs in vacuum, at 0 K, with the film strained to the substrate. Indices are on the axes of each space group's standard setting. Each crystal was relaxed beforehand in r²SCAN+rVV10 in VASP. The learned potential PET-MAD ranked its faces and endings, and with D3 chose the arrangement, and but for magnetic metals and some other magnets set the film's thinning and inner displacements and each slab's far face, which DFT holds as they are. r²SCAN+rVV10 in our DFT code (PAW, 480 eV, dipole correction) relaxed up to 6 Å on each side of the interface, and the same atoms of each slab alone, for up to three pairs of endings. The values are those of the pair with the highest work of separation less the cost of its two cuts, which is the potential's less what the bare slabs gain in DFT. Band edges are those of the unstrained bulk crystals in HSE06, plus any spin–orbit shift from r²SCAN in VASP, lined up by the atoms' potentials in each slab's middle, and followed to the interface along any field there.", "check_against_measurements": {"summary": "The valence offsets were compared with published measurements on 103 pairs, whatever face was measured, and the conduction offsets on 40, many of them derived from measured gaps. They were 0.91 and 0.93 eV off (root mean square). Half of the valence offsets were within 0.38 eV, but 19 missed by over 1 eV, and the worst by 3.9 eV. Sorted afterwards, those with a face that is said to be made neutral by a partly filled plane, or with a warning of a field, did no better than predicting no change, and those with a gap of over 6 eV were about 1.2 eV off. The work and the dipole are unchecked. About a fifth of the library was added after this comparison: most of its magnets, ordered alloys and semimetals, every crystal of over 24 atoms, and those with Pr, Nd or a noble gas.", "properties": {"valence offset": {"bar": "missed, with a mean error in a change of 0.92 eV, against a bar of 0.35 and 1.76 for predicting no change", "least_change_taken_as_resolved": "0.95 eV"}, "conduction offset": {"bar": "missed, with a mean error in a change of 0.70 eV, against a bar of 0.35 and 1.42 for predicting no change", "least_change_taken_as_resolved": "0.95 eV"}}}, "known_limit": "Our DFT code often warns that a k-mesh, which is shifted off Γ, lacks the crystal's symmetry. For 107 bulk crystals with that warning, the HSE06 gaps were within 0.1 eV of VASP's. Its effect on the slabs is untested.", "warnings": ["Nothing tests how far the two crystals would react in time, or whether this interface could be grown. Other faces, endings or oxygen contents can give very different values."], "caution": "Some of these results are doubtful; see the notes after them.", "substrate": {"formula": "RbLaSe2", "space_group": "R-3m", "lattice_lengths_A": [4.443, 4.443, 23.658], "face": "(0001)", "cells_in_the_ending": 2, "outer_planes_before_relaxing": "Rb, Se₂ at 2.3 Å", "on_the_relaxed_bare_face": "each element's outermost atom lies at a depth of 0.0 Å for Rb, 2.0 Å for Se and 3.6 Å for La", "hse06_gap_eV": 2.87, "r2scan_rvv10_gap_without_spin_orbit_coupling_eV": 2.58, "spin_orbit_coupling_included": true, "bare_ionisation_energy_eV": 2.55, "bare_electron_affinity_eV": -0.32}, "film": {"formula": "Be2C", "space_group": "Fm-3m", "lattice_lengths_A": [4.325, 4.325, 4.325], "face": "(111)", "cells_in_the_ending": 1, "outer_planes_before_relaxing": "Be, C at 0.6 Å, Be at 1.2 Å, Be at 2.5 Å", "on_the_relaxed_bare_face": "each element's outermost atom lies at a depth of 0.0 Å for Be and 0.5 Å for C", "note": "The lattice lengths are the unstrained crystal's, and the bare levels the strained film's.", "hse06_gap_eV": 1.91, "r2scan_rvv10_gap_without_spin_orbit_coupling_eV": 1.5, "spin_orbit_coupling_included": false, "bare_ionisation_energy_eV": 3.54, "bare_electron_affinity_eV": 1.63}, "fit": "9 cells of Be₂C(111) on 4 of RbLaSe₂(0001), with [1-10] along [1-210], in 68.4 Å² and 264 atoms; the film is strained by −3.1% and −3.1% in the plane and +0.7% along its normal", "values": {"valence_offset_eV": -0.63, "conduction_offset_eV": -1.59, "work_of_separation_J_per_m2": 0.18, "shortest_distance_across_A": 3.31, "interface_dipole_eV": 0.37, "alignment": "staggered (type II), with the lower conduction edge in Be₂C and the higher valence edge in RbLaSe₂"}, "standard_errors": {}, "definitions": {"valence_offset_eV": "The film's valence edge less the substrate's.", "conduction_offset_eV": "The film's conduction edge less the substrate's.", "work_of_separation_J_per_m2": "The energy to part the interface into two relaxed slabs, with the film still strained.", "shortest_distance_across_A": "The shortest distance between an atom of the substrate and one of the film.", "interface_dipole_eV": "How far joining raises the film's levels against the substrate's, from where a common vacuum level puts them."}, "search": ["the learned potential PET-MAD, with D3's dispersion, relaxed 32 placings, and has a work of separation of 0.17 J/m² for this one", "RbLaSe₂(0001) is made neutral by a partly filled outer plane, and ends, before relaxing and in 2 cells of its face, in Rb, Se₂ at 2.3 Å", "Be₂C ends, before relaxing and in one cell of its face, in Be, C at 0.6 Å, Be at 1.2 Å, Be at 2.5 Å"], "other_endings": [], "bonding": "shortest distance across 3.31 Å (Be–Rb, the film's atom first); contacts within 1.17 times their covalent radii and 0.7 Å of both atoms' shortest: Be–Rb 2.9 per nm² at 3.31 Å", "structure": {"cell_A": [[-8.886, 0.0, 0.0], [4.443, -7.695, 0.0], [0.0, 0.0, 60.48]], "symbols": "Rb Se Se La La Se Se Rb Rb Se Se La La Se Se Rb Rb Se Se La La Se Se Rb Rb Se Se La La Se Se Rb Rb Se Se La La Se Se Rb Rb Se Se La La Se Se Rb Be C Be Be C Be Be C Be Be C Be Be C Be Be C Be Be C Be Be C Be Be C Be Be C Be Be C Be Be C Be Be C Be Be C Be Be C Be Be C Be Be C Be Be C Be Be C Be Be C Be Be C Be Be C Be Be C Be Be C Be Be C Be Be C Be Be C Be Be C Be Be C Be Be C Be Be C Be Be C Be Be C Be Be C Be Be C Be Be C Be Be C Be Be C Be Be C Be Be C Be Be C Be Be C Be Be C Be Be C Be Be C Be Be C Be Be C Be Be C Be Be C Be Be C Be Be C Be Be C Be Be C Be Be C Be Be C Be Be C Be Be C Be Be C Be Be C Be Be C Be Be C Be Be C Be Be C Be Be C Be Be C Be Be C Be Be C Be Be C Be Be C Be Be C Be Be C Be Be C Be", "substrate_atoms": 48, "positions_from_the_learned_potential_A": [[-2.25, -3.87, 7.88], [-4.44, -5.13, 9.93], [-2.23, -1.29, 9.88], [0.02, -2.55, 11.49], [-4.47, -2.58, 11.53], [-2.22, -3.85, 13.12], [-0.0, -0.0, 13.12], [-2.22, -1.28, 15.44], [-4.44, -5.13, 15.44], [-4.44, -2.57, 17.77], [-0.0, -2.57, 17.77], [-0.0, -0.0, 19.39], [-2.22, -3.85, 19.39], [-2.22, -1.28, 21.0], [-4.44, -5.13, 21.0], [-0.0, -2.57, 23.33], [-4.44, -2.57, 23.33], [-2.26, -3.86, 25.58], [-4.42, -7.68, 25.6], [-4.47, -5.14, 27.27], [-2.21, -1.27, 27.18], [-0.02, -2.58, 28.73], [-4.42, -2.55, 28.83], [-2.16, -3.83, 30.86], [-4.48, -0.02, 7.88], [-6.66, -1.28, 9.93], [-0.01, -5.13, 9.88], [2.24, -6.4, 11.49], [-2.25, -6.43, 11.53], [-4.44, -0.0, 13.12], [2.22, -3.85, 13.12], [-0.0, -5.13, 15.44], [-6.66, -1.28, 15.44], [-2.22, -6.41, 17.77], [2.22, -6.41, 17.77], [2.22, -3.85, 19.39], [-4.44, -0.0, 19.39], [-0.0, -5.13, 21.0], [-6.66, -1.28, 21.0], [2.22, -6.41, 23.33], [-2.22, -6.41, 23.33], [-4.47, -0.02, 25.58], [-6.64, -3.83, 25.6], [-6.69, -1.3, 27.27], [0.01, -5.12, 27.17], [2.2, -6.42, 28.73], [-2.2, -6.4, 28.82], [0.04, -7.65, 30.86], [-2.15, -2.96, 52.6], [-3.63, -3.82, 52.09], [-0.66, -2.1, 51.47], [-3.63, -3.81, 50.21], [-2.15, -4.67, 49.57], [-2.14, -2.96, 48.97], [-2.15, -4.67, 47.71], [-2.14, -2.96, 47.08], [-3.62, -3.81, 46.46], [-2.15, -2.96, 45.19], [-3.63, -3.81, 44.57], [-2.14, -4.67, 43.95], [-3.63, -3.81, 42.68], [-2.14, -4.67, 42.06], [-2.14, -2.96, 41.44], [-2.15, -4.67, 40.17], [-2.14, -2.96, 39.54], [-3.62, -3.81, 38.92], [-2.14, -2.96, 37.67], [-3.62, -3.81, 37.05], [-2.14, -4.67, 36.43], [-3.63, -3.82, 35.16], [-2.14, -4.67, 34.5], [-2.14, -2.94, 34.1], [-5.11, -2.96, 52.6], [-6.59, -3.82, 52.09], [-3.63, -2.1, 51.47], [-6.59, -3.81, 50.21], [-5.11, -4.67, 49.57], [-5.11, -2.96, 48.97], [-5.11, -4.67, 47.71], [-5.11, -2.96, 47.08], [-6.59, -3.81, 46.46], [-5.11, -2.96, 45.19], [-6.59, -3.81, 44.57], [-5.11, -4.67, 43.95], [-6.59, -3.81, 42.68], [-5.11, -4.67, 42.06], [-5.11, -2.96, 41.44], [-5.11, -4.67, 40.17], [-5.11, -2.96, 39.54], [-6.59, -3.81, 38.92], [-5.11, -2.96, 37.66], [-6.59, -3.81, 37.05], [-5.1, -4.67, 36.43], [-6.59, -3.82, 35.17], [-5.1, -4.67, 34.54], [-5.12, -2.96, 34.05], [0.81, -2.96, 52.6], [-0.67, -3.82, 52.09], [-6.59, -2.1, 51.47], [-0.66, -3.81, 50.21], [0.82, -4.67, 49.57], [0.82, -2.96, 48.97], [0.82, -4.67, 47.71], [0.82, -2.96, 47.08], [-0.66, -3.81, 46.46], [0.82, -2.96, 45.19], [-0.66, -3.81, 44.57], [0.82, -4.67, 43.95], [-0.66, -3.81, 42.68], [0.82, -4.67, 42.06], [0.82, -2.96, 41.44], [0.82, -4.67, 40.17], [0.82, -2.96, 39.54], [-0.66, -3.81, 38.92], [0.82, -2.96, 37.67], [-0.66, -3.82, 37.05], [0.82, -4.67, 36.43], [-0.65, -3.81, 35.16], [0.82, -4.67, 34.53], [0.82, -2.95, 34.04], [-3.63, -0.4, 52.6], [-5.11, -1.25, 52.09], [2.3, -7.24, 51.47], [-5.11, -1.25, 50.21], [-3.63, -2.11, 49.57], [-3.63, -0.4, 48.97], [-3.63, -2.1, 47.71], [-3.63, -0.39, 47.08], [-5.11, -1.25, 46.46], [-3.63, -0.39, 45.19], [-5.11, -1.25, 44.57], [-3.62, -2.1, 43.95], [-5.11, -1.25, 42.68], [-3.63, -2.1, 42.06], [-3.62, -0.39, 41.44], [-3.63, -2.1, 40.17], [-3.63, -0.39, 39.54], [-5.11, -1.25, 38.92], [-3.62, -0.4, 37.67], [-5.11, -1.25, 37.05], [-3.62, -2.1, 36.43], [-5.11, -1.25, 35.16], [-3.62, -2.1, 34.53], [-3.61, -0.4, 34.1], [-6.59, -0.4, 52.6], [-8.07, -1.25, 52.09], [-0.66, -7.24, 51.47], [-8.07, -1.25, 50.21], [-6.59, -2.11, 49.57], [-6.59, -0.4, 48.97], [-6.59, -2.1, 47.71], [-6.59, -0.39, 47.08], [-8.07, -1.25, 46.46], [-6.59, -0.39, 45.19], [-8.07, -1.25, 44.57], [-6.59, -2.1, 43.95], [-8.07, -1.25, 42.68], [-6.59, -2.1, 42.06], [-6.59, -0.39, 41.44], [-6.59, -2.1, 40.17], [-6.59, -0.39, 39.54], [-8.07, -1.25, 38.92], [-6.59, -0.39, 37.67], [-8.07, -1.25, 37.06], [-6.59, -2.1, 36.43], [-8.07, -1.25, 35.17], [-6.59, -2.1, 34.54], [-6.6, -0.4, 34.05], [-0.67, -0.4, 52.6], [-2.15, -1.25, 52.09], [-3.63, -7.24, 51.47], [-2.15, -1.25, 50.21], [-0.66, -2.11, 49.57], [-0.66, -0.4, 48.97], [-0.66, -2.1, 47.71], [-0.66, -0.39, 47.08], [-2.14, -1.25, 46.46], [-0.66, -0.39, 45.19], [-2.14, -1.25, 44.57], [-0.66, -2.1, 43.95], [-2.15, -1.25, 42.68], [-0.66, -2.1, 42.06], [-0.66, -0.39, 41.44], [-0.66, -2.1, 40.17], [-0.66, -0.39, 39.54], [-2.14, -1.25, 38.92], [-0.66, -0.39, 37.67], [-2.14, -1.25, 37.06], [-0.66, -2.11, 36.43], [-2.13, -1.24, 35.18], [-0.66, -2.1, 34.53], [-0.66, -0.39, 34.02], [-0.67, -5.53, 52.6], [-2.15, -6.38, 52.09], [0.82, -4.67, 51.47], [-2.15, -6.38, 50.21], [-0.66, -7.24, 49.57], [-0.66, -5.53, 48.97], [-0.66, -7.23, 47.71], [-0.66, -5.52, 47.08], [-2.14, -6.38, 46.46], [-0.66, -5.52, 45.19], [-2.14, -6.38, 44.57], [-0.66, -7.24, 43.95], [-2.15, -6.38, 42.68], [-0.66, -7.23, 42.06], [-0.66, -5.52, 41.44], [-0.66, -7.23, 40.17], [-0.66, -5.52, 39.54], [-2.14, -6.38, 38.92], [-0.66, -5.52, 37.67], [-2.14, -6.38, 37.04], [-0.66, -7.23, 36.43], [-2.14, -6.38, 35.15], [-0.66, -7.24, 34.5], [-0.65, -5.52, 34.07], [-3.63, -5.53, 52.6], [-5.11, -6.38, 52.09], [-2.15, -4.67, 51.47], [-5.11, -6.38, 50.21], [-3.63, -7.24, 49.57], [-3.63, -5.53, 48.97], [-3.63, -7.23, 47.71], [-3.63, -5.52, 47.08], [-5.11, -6.38, 46.46], [-3.63, -5.52, 45.19], [-5.11, -6.38, 44.57], [-3.62, -7.24, 43.95], [-5.11, -6.38, 42.68], [-3.63, -7.23, 42.06], [-3.62, -5.52, 41.44], [-3.63, -7.23, 40.17], [-3.63, -5.52, 39.54], [-5.11, -6.38, 38.92], [-3.62, -5.52, 37.67], [-5.11, -6.38, 37.06], [-3.62, -7.23, 36.43], [-5.11, -6.39, 35.17], [-3.63, -7.23, 34.53], [-3.64, -5.53, 34.06], [2.29, -5.53, 52.6], [0.82, -6.38, 52.09], [-5.11, -4.67, 51.47], [0.82, -6.38, 50.21], [2.3, -7.24, 49.57], [2.3, -5.53, 48.97], [2.3, -7.23, 47.71], [2.3, -5.52, 47.08], [0.82, -6.38, 46.46], [2.3, -5.52, 45.19], [0.82, -6.38, 44.57], [2.3, -7.24, 43.95], [0.82, -6.38, 42.68], [2.3, -7.23, 42.06], [2.3, -5.52, 41.44], [2.3, -7.23, 40.17], [2.3, -5.52, 39.54], [0.82, -6.38, 38.92], [2.3, -5.52, 37.67], [0.82, -6.38, 37.05], [2.3, -7.23, 36.43], [0.83, -6.37, 35.16], [2.3, -7.23, 34.53], [2.31, -5.52, 34.04]], "relaxed_positions_A": [[-2.25, -3.87, 7.88], [-4.44, -5.13, 9.93], [-2.23, -1.29, 9.88], [0.02, -2.55, 11.49], [-4.47, -2.58, 11.53], [-2.22, -3.85, 13.12], [0.0, 0.0, 13.12], [-2.22, -1.28, 15.44], [-4.44, -5.13, 15.44], [-4.44, -2.57, 17.77], [0.0, -2.57, 17.77], [0.0, 0.0, 19.39], [-2.22, -3.85, 19.39], [-2.22, -1.28, 21.0], [-4.44, -5.13, 21.0], [0.0, -2.57, 23.33], [-4.44, -2.57, 23.33], [-2.24, -3.86, 25.66], [-4.42, -7.68, 25.66], [-4.46, -5.14, 27.31], [-2.2, -1.27, 27.25], [-0.01, -2.57, 28.86], [-4.43, -2.56, 28.91], [-2.19, -3.83, 30.86], [-4.48, -0.02, 7.88], [-6.66, -1.28, 9.93], [-0.01, -5.13, 9.88], [2.24, -6.4, 11.49], [-2.25, -6.43, 11.53], [-4.44, 0.0, 13.12], [2.22, -3.85, 13.12], [0.0, -5.13, 15.44], [-6.66, -1.28, 15.44], [-2.22, -6.41, 17.77], [2.22, -6.41, 17.77], [2.22, -3.85, 19.39], [-4.44, 0.0, 19.39], [0.0, -5.13, 21.0], [-6.66, -1.28, 21.0], [2.22, -6.41, 23.33], [-2.22, -6.41, 23.33], [-4.46, -0.01, 25.66], [-6.64, -3.84, 25.66], [-6.68, -1.29, 27.31], [0.02, -5.12, 27.24], [2.21, -6.41, 28.86], [-2.21, -6.41, 28.91], [0.03, -7.67, 30.86], [-2.15, -2.96, 52.62], [-3.63, -3.81, 52.12], [-0.66, -2.1, 51.5], [-3.63, -3.81, 50.23], [-2.14, -4.67, 49.6], [-2.14, -2.96, 48.99], [-2.14, -4.67, 47.73], [-2.14, -2.96, 47.11], [-3.62, -3.81, 46.49], [-2.14, -2.96, 45.22], [-3.62, -3.81, 44.6], [-2.14, -4.67, 43.97], [-3.63, -3.81, 42.7], [-2.14, -4.67, 42.08], [-2.14, -2.96, 41.46], [-2.14, -4.67, 40.19], [-2.14, -2.96, 39.57], [-3.62, -3.81, 38.95], [-2.14, -2.96, 37.68], [-3.62, -3.81, 37.05], [-2.14, -4.67, 36.44], [-3.63, -3.82, 35.13], [-2.14, -4.67, 34.5], [-2.14, -2.95, 34.05], [-5.11, -2.96, 52.62], [-6.59, -3.81, 52.12], [-3.63, -2.1, 51.5], [-6.59, -3.81, 50.23], [-5.11, -4.67, 49.6], [-5.11, -2.96, 48.99], [-5.11, -4.67, 47.73], [-5.11, -2.96, 47.11], [-6.59, -3.81, 46.49], [-5.11, -2.96, 45.22], [-6.59, -3.81, 44.6], [-5.11, -4.67, 43.97], [-6.59, -3.81, 42.7], [-5.11, -4.67, 42.08], [-5.11, -2.96, 41.46], [-5.11, -4.67, 40.19], [-5.11, -2.96, 39.57], [-6.59, -3.81, 38.95], [-5.11, -2.96, 37.68], [-6.59, -3.81, 37.05], [-5.11, -4.67, 36.44], [-6.59, -3.82, 35.13], [-5.11, -4.67, 34.51], [-5.11, -2.96, 34.0], [0.81, -2.96, 52.62], [-0.66, -3.81, 52.12], [-6.59, -2.1, 51.5], [-0.66, -3.81, 50.23], [0.82, -4.67, 49.6], [0.82, -2.96, 48.99], [0.82, -4.67, 47.73], [0.82, -2.96, 47.11], [-0.66, -3.81, 46.49], [0.82, -2.96, 45.22], [-0.66, -3.81, 44.6], [0.82, -4.67, 43.97], [-0.66, -3.81, 42.7], [0.82, -4.67, 42.08], [0.82, -2.96, 41.46], [0.82, -4.67, 40.19], [0.82, -2.96, 39.57], [-0.66, -3.81, 38.95], [0.82, -2.96, 37.68], [-0.66, -3.81, 37.05], [0.82, -4.67, 36.44], [-0.65, -3.81, 35.13], [0.82, -4.67, 34.51], [0.82, -2.96, 33.99], [-3.63, -0.4, 52.62], [-5.11, -1.25, 52.12], [2.3, -7.23, 51.5], [-5.11, -1.25, 50.23], [-3.63, -2.1, 49.6], [-3.63, -0.39, 48.99], [-3.63, -2.1, 47.73], [-3.62, -0.39, 47.11], [-5.11, -1.25, 46.49], [-3.63, -0.39, 45.22], [-5.11, -1.25, 44.6], [-3.62, -2.1, 43.97], [-5.11, -1.25, 42.7], [-3.62, -2.1, 42.08], [-3.62, -0.39, 41.46], [-3.63, -2.1, 40.19], [-3.62, -0.39, 39.57], [-5.11, -1.25, 38.95], [-3.62, -0.39, 37.68], [-5.11, -1.25, 37.05], [-3.62, -2.1, 36.44], [-5.11, -1.25, 35.13], [-3.62, -2.1, 34.51], [-3.62, -0.4, 34.05], [-6.59, -0.4, 52.62], [-8.07, -1.25, 52.12], [-0.66, -7.23, 51.5], [-8.07, -1.25, 50.23], [-6.59, -2.1, 49.6], [-6.59, -0.39, 48.99], [-6.59, -2.1, 47.73], [-6.59, -0.39, 47.11], [-8.07, -1.25, 46.49], [-6.59, -0.39, 45.22], [-8.07, -1.25, 44.6], [-6.59, -2.1, 43.97], [-8.07, -1.25, 42.7], [-6.59, -2.1, 42.08], [-6.59, -0.39, 41.46], [-6.59, -2.1, 40.19], [-6.59, -0.39, 39.57], [-8.07, -1.25, 38.95], [-6.59, -0.39, 37.68], [-8.07, -1.25, 37.06], [-6.59, -2.11, 36.44], [-8.07, -1.25, 35.14], [-6.59, -2.1, 34.51], [-6.6, -0.4, 34.01], [-0.67, -0.4, 52.62], [-2.15, -1.25, 52.12], [-3.63, -7.23, 51.5], [-2.14, -1.25, 50.23], [-0.66, -2.1, 49.6], [-0.66, -0.39, 48.99], [-0.66, -2.1, 47.73], [-0.66, -0.39, 47.11], [-2.14, -1.25, 46.49], [-0.66, -0.39, 45.22], [-2.14, -1.25, 44.6], [-0.66, -2.1, 43.97], [-2.14, -1.25, 42.7], [-0.66, -2.1, 42.08], [-0.66, -0.39, 41.46], [-0.66, -2.1, 40.19], [-0.66, -0.39, 39.57], [-2.14, -1.25, 38.95], [-0.66, -0.39, 37.68], [-2.14, -1.25, 37.05], [-0.66, -2.11, 36.44], [-2.13, -1.24, 35.14], [-0.66, -2.1, 34.51], [-0.66, -0.39, 33.99], [-0.67, -5.53, 52.62], [-2.15, -6.38, 52.12], [0.82, -4.67, 51.5], [-2.14, -6.38, 50.23], [-0.66, -7.23, 49.6], [-0.66, -5.52, 48.99], [-0.66, -7.23, 47.73], [-0.66, -5.52, 47.11], [-2.14, -6.38, 46.49], [-0.66, -5.52, 45.22], [-2.14, -6.38, 44.6], [-0.66, -7.23, 43.97], [-2.14, -6.38, 42.7], [-0.66, -7.23, 42.08], [-0.66, -5.52, 41.46], [-0.66, -7.23, 40.19], [-0.66, -5.52, 39.57], [-2.14, -6.38, 38.95], [-0.66, -5.52, 37.68], [-2.14, -6.38, 37.05], [-0.66, -7.23, 36.44], [-2.15, -6.38, 35.13], [-0.66, -7.24, 34.5], [-0.66, -5.52, 34.02], [-3.63, -5.53, 52.62], [-5.11, -6.38, 52.12], [-2.15, -4.67, 51.5], [-5.11, -6.38, 50.23], [-3.63, -7.23, 49.6], [-3.63, -5.52, 48.99], [-3.63, -7.23, 47.73], [-3.62, -5.52, 47.11], [-5.11, -6.38, 46.49], [-3.63, -5.52, 45.22], [-5.11, -6.38, 44.6], [-3.62, -7.23, 43.97], [-5.11, -6.38, 42.7], [-3.62, -7.23, 42.08], [-3.62, -5.52, 41.46], [-3.63, -7.23, 40.19], [-3.62, -5.52, 39.57], [-5.11, -6.38, 38.95], [-3.63, -5.52, 37.68], [-5.11, -6.38, 37.06], [-3.63, -7.24, 36.44], [-5.11, -6.38, 35.14], [-3.63, -7.24, 34.52], [-3.63, -5.53, 34.01], [2.29, -5.53, 52.62], [0.82, -6.38, 52.12], [-5.11, -4.67, 51.5], [0.82, -6.38, 50.23], [2.3, -7.23, 49.6], [2.3, -5.52, 48.99], [2.3, -7.23, 47.73], [2.3, -5.52, 47.11], [0.82, -6.38, 46.49], [2.3, -5.52, 45.22], [0.82, -6.38, 44.6], [2.3, -7.23, 43.97], [0.82, -6.38, 42.7], [2.3, -7.23, 42.08], [2.3, -5.52, 41.46], [2.3, -7.23, 40.19], [2.3, -5.52, 39.57], [0.82, -6.38, 38.95], [2.3, -5.52, 37.68], [0.82, -6.38, 37.05], [2.3, -7.23, 36.44], [0.83, -6.37, 35.13], [2.3, -7.23, 34.51], [2.3, -5.52, 33.99]], "largest_force_eV_per_A": 0.031}, "notes_on_the_results": {"warnings": ["RbLaSe₂'s bare levels, and so the dipole, are those of its partly filled plane, and may be far from a real surface's. So may the line-up, where the crystals hardly bond."]}, "run_times": ["structure search with the learned potential PET-MAD and D3 (264 atoms): 777 s on 16 vCPUs (AMD EPYC).", "r²SCAN+rVV10 potentials and edges of a bulk crystal in our DFT code, 2 runs (3 to 4 atoms): 4 to 5 s each on 16 vCPUs (AMD EPYC).", "HSE06 band edges of a bulk crystal in our DFT code, 2 runs (3 to 4 atoms): 5 to 10 s each on 16 vCPUs (AMD EPYC).", "r²SCAN+rVV10 relaxation of a slab in our DFT code, 3 runs (48 to 264 atoms): 54 to 348 s each on 16 vCPUs (AMD EPYC).", "r²SCAN+rVV10 single point of a slab in our DFT code, 3 runs (48 to 264 atoms): 117 to 542 s each on 16 vCPUs (AMD EPYC, Intel Xeon)."]}